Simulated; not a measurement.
{"formula": "Sr11P10", "space_group": "Immm", "property": "band gap", "method": {"name": "HSE06, without phonons or spin–orbit coupling, but for the values that name the coupling", "program": "dft", "known_error": "In our tests on 27 semiconductors to which it gave under 1 eV, HSE06 missed the measured gap by 0.2 eV on average."}, "notes": ["Coordinates of k are in the reciprocal axes of the conventional cell."], "values": {"band_gap_eV": 0.8, "gap_type": "indirect", "valence_top_at": "zone-boundary point k = (0, 0, 1)", "conduction_bottom_at": "zone-boundary point k = (0.5, 0.5, 0)", "least_direct_gap_eV": 1.21, "least_direct_gap_at": "zone-boundary point k = (0, 0, 1)", "band_gap_with_spin_orbit_eV": 0.8}, "structure": {"cell": {"a": 11.022, "b": 11.552, "c": 17.386}, "sites": [["Sr", "4i", 0, 0, 0.3534], ["Sr", "8l", 0, 0.2529, 0.1858], ["Sr", "8l", 0, 0.3197, 0.3885], ["Sr", "8m", 0.2501, 0, 0.1967], ["Sr", "8m", 0.3257, 0, 0.4001], ["Sr", "8n", 0.1772, 0.1655, 0], ["P", "4e", 0.3968, 0, 0], ["P", "4g", 0, 0.3468, 0], ["P", "4i", 0, 0, 0.1152], ["P", "4j", 0.5, 0, 0.2557], ["P", "8n", 0.4019, 0.3714, 0], ["P", "16o", 0.2156, 0.2155, 0.3077]], "relaxed_in": "r²SCAN+rVV10", "starting_structure": "a guess, made by putting other elements into a known structure and scaling its cell"}, "ground_state": {"method": "r²SCAN+rVV10", "program": "dft", "energy_above_hull_meV_per_atom": 29, "band_gap_eV": 0.45, "magnetic_order": "none"}, "notes_on_the_results": {"notes": ["Spin–orbit coupling doesn't change the gap in r²SCAN on this structure, and so is taken not to change HSE06's."]}, "run_times": {"this_property": ["HSE06 single point with band energies (42 atoms, 9 k-points, bands at 6 k-points): 48 s on 32 vCPUs (AMD EPYC).", "r²SCAN single point (42 atoms, 2×2×2 k-mesh): 15 s on 4 vCPUs (AMD EPYC).", "r²SCAN single point (42 atoms, 48 k-points): 19 s on 16 vCPUs (AMD EPYC).", "r²SCAN single point with band energies, 3 runs (42 atoms, 3×3×3 k-mesh): from 23 s (bands at 31 k-points) to 64 s (bands at 30 k-points) on 16 vCPUs, summing to 1.9 min.", "r²SCAN+SOC single point with band energies (42 atoms, 16 k-points, with a search for the band edges over many further k-points): 41 s on 16 vCPUs (AMD EPYC).", "Together these used 73 vCPU-minutes.", "Of these, the runs added for a study of the band edges with spin–orbit coupling (methods run: r²SCAN, r²SCAN+SOC) used 47 vCPU-minutes.", "A calculation may also rest on runs that weren't added for it."]}}